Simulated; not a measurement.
{"material": "Fm-3m TbAs(100) on F-43m GaP(110)", "family": "metals on semiconductors and insulators", "design": {"substrate": "GaP", "film": "TbAs", "fit": 1}, "method": "One abrupt interface between two stoichiometric slabs in vacuum, at 0 K, with the film strained to the substrate. Indices are on the axes of each space group's standard setting. Each crystal was relaxed beforehand in r²SCAN+rVV10 in VASP. The learned potential PET-MAD ranked its faces and endings, and with D3 chose the arrangement, and but for magnetic metals and some other magnets set the film's thinning and inner displacements and each slab's far face, which DFT holds as they are. r²SCAN+rVV10 in our DFT code (PAW, 480 eV, dipole correction) relaxed up to 6 Å on each side of the interface, and the same atoms of each slab alone, for up to three pairs of endings. The values are those of the pair with the highest work of separation less the cost of its two cuts, which is the potential's less what the bare slabs gain in DFT. Band edges are those of the unstrained bulk crystals in HSE06, plus any spin–orbit shift from r²SCAN in VASP, lined up by the atoms' potentials in each slab's middle, and followed to the interface along any field there.", "check_against_measurements": {"summary": "The barriers were compared with published measurements on 249 pairs, whatever face was measured and with a pair's two barriers related by its measured gap, and were 0.45 eV off for electrons and 0.53 for holes (root mean square), with the largest misses on wide gaps. Their differences between two substrates under one metal beat predicting none, though for electrons only narrowly without the gaps of over 5 eV, but those between two metals on one substrate didn't: they were 0.44 eV off against 0.38, though 70% of those measured at 0.2 eV or more had the right sign. The works were compared with those of 62 pairs, mostly from liquid drops on ceramics or glass and then raised by 28% (the median by which the solid metals' calculated surface energies exceed their liquids' measured surface tensions), and were 0.76 J/m² too high on average, most of all on nitrides, SiC and diamond, and their differences were worse than predicting none (1.04 against 0.54 J/m²). The dipole is unchecked. Where two metals' barriers were calculated to differ by 0.65 eV or more, the measured difference was typically a third of that, so a ranking of metals is the calculation's, and may not hold in real contacts. The 25 electron barriers that were calculated at 0.6 eV or less, with 1.5 eV or more for holes, were 0.5 eV too low on average. About a fifth of the library was added after this comparison: most of its magnets, ordered alloys and semimetals, every crystal of over 24 atoms, and those with Pr, Nd or a noble gas. Eleven electron barriers with those metals, seven of them Cr's, were then 0.77 eV off, or 0.43 without Cr on BN, which was 2.2 eV too low. Three more were stopped unfinished.", "properties": {"electron barrier": {"bar": "missed, with an error in a change of substrate of 0.63 eV, against a bar of 0.40 and 1.31 for predicting no change", "least_change_taken_as_resolved": "0.65 eV"}, "hole barrier": {"bar": "missed, with an error in a change of substrate of 0.80 eV, against a bar of 0.40 and 1.71 for predicting no change", "least_change_taken_as_resolved": "0.8 eV"}}, "failed": {"a barrier's change between two metals on one substrate": "an error of 0.44 eV, against a bar of 0.40 and 0.38 for predicting no change", "work of separation": "an error in a change of 1.04 J/m², against a bar of 0.45 and 0.54 for predicting no change"}}, "known_limit": "Against measurements of liquid metals on crystals with a gap, this method's works of separation did worse than predicting no change. They are those of ideal, clean faces, and can be many times the measured ones, above all on diamond, SiC and nitrides. Where our DFT code holds a lanthanide's 4f shell in the core, it uses pslibrary's PAW files with an added f projector. That projector was set by agreement with VASP, so a repeat in VASP isn't wholly independent. Our DFT code often warns that a k-mesh, which is shifted off Γ, lacks the crystal's symmetry. For 107 bulk crystals with that warning, the HSE06 gaps were within 0.1 eV of VASP's. Its effect on the slabs is untested.", "warnings": ["The 4f electrons of Tb are held in the core, as for a trivalent atom, by pslibrary's PAW files with an added f projector that was set by agreement with VASP.", "Nothing tests how far the two crystals would react in time, or whether this interface could be grown. Other faces, endings or oxygen contents can give very different values."], "caution": "Some of these results are doubtful; see the notes after them.", "substrate": {"formula": "GaP", "space_group": "F-43m", "lattice_lengths_A": [5.434, 5.434, 5.434], "face": "(110)", "cells_in_the_ending": 1, "outer_planes_before_relaxing": "GaP, GaP at 1.9 Å", "on_the_relaxed_bare_face": "each element's outermost atom lies at a depth of 0.0 Å for P and 0.6 Å for Ga", "hse06_gap_eV": 2.21, "r2scan_rvv10_gap_without_spin_orbit_coupling_eV": 1.79, "spin_orbit_coupling_included": true, "bare_ionisation_energy_eV": 5.75, "bare_electron_affinity_eV": 3.53}, "film": {"formula": "TbAs", "space_group": "Fm-3m", "lattice_lengths_A": [5.824, 5.824, 5.824], "face": "(100)", "cells_in_the_ending": 1, "outer_planes_before_relaxing": "TbAs, TbAs at 2.9 Å", "on_the_relaxed_bare_face": "each element's outermost atom lies at a depth of 0.0 Å for As and 0.1 Å for Tb", "note": "The lattice lengths are the unstrained crystal's, and the bare levels the strained film's.", "bare_work_function_eV": 3.98}, "fit": "6 cells of TbAs(100) on 5 of GaP(110), with [01-3] along [1-11], in 104.4 Å² and 148 atoms; the film is strained by +4.3% and −1.6% in the plane and −0.1% along its normal", "values": {"electron_barrier_eV": 1.18, "hole_barrier_eV": 1.03, "work_of_separation_J_per_m2": 0.62, "shortest_distance_across_A": 2.35, "interface_dipole_eV": -0.73}, "standard_errors": {"electron_barrier_eV": 0.05, "hole_barrier_eV": 0.05, "interface_dipole_eV": 0.05}, "definitions": {"electron_barrier_eV": "The substrate's conduction edge less the Fermi level.", "hole_barrier_eV": "The Fermi level less the substrate's valence edge.", "work_of_separation_J_per_m2": "The energy to part the interface into two relaxed slabs, with the film still strained.", "shortest_distance_across_A": "The shortest distance between an atom of the substrate and one of the film.", "interface_dipole_eV": "How far joining raises the film's levels against the substrate's, from where a common vacuum level puts them.", "standard_errors": "Rough allowances for tied endings, a field in a slab, charge in r²SCAN's bands or a semimetal's gap on the k-mesh. They aren't statistical, and leave out the method's own error."}, "search": ["the learned potential PET-MAD, with D3's dispersion, relaxed 32 placings, and has a work of separation of 0.63 J/m² for this one", "GaP ends, before relaxing and in one cell of its face, in GaP, GaP at 1.9 Å", "TbAs ends, before relaxing and in one cell of its face, in TbAs, TbAs at 2.9 Å", "the potential has no spin, and was given Y in place of Tb"], "other_endings": [], "bonding": "shortest distance across 2.35 Å (As–P, the film's atom first); contacts within 1.17 times their covalent radii and 0.7 Å of both atoms' shortest: As–P 1.0 per nm² at 2.35 Å, As–Ga 2.9 per nm² at 2.61–2.76 Å, Tb–P 3.8 per nm² at 2.73–3.04 Å, Tb–Ga 3.8 per nm² at 2.86–3.31 Å", "structure": {"cell_A": [[-7.685, 5.434, 0.0], [-3.843, -10.869, 0.0], [0.0, 0.0, 43.2]], "symbols": "Ga P Ga P Ga P Ga P Ga P Ga P Ga P Ga P Ga P Ga P Ga P Ga P Ga P Ga P Ga P Ga P Ga P Ga P Ga P Ga P Ga P Ga P Ga P Ga P Ga P Ga P Ga P Ga P Ga P Ga P Ga P Ga P Ga P Ga P Ga P Ga P Ga P Ga P Ga P Ga P Ga P Ga P Ga P Ga P Ga P Ga P Ga P Ga P Ga P Ga P Tb As Tb As Tb As Tb As Tb As Tb As Tb As Tb As Tb As Tb As Tb As Tb As Tb As Tb As Tb As Tb As Tb As Tb As Tb As Tb As Tb As Tb As Tb As Tb As", "substrate_atoms": 100, "positions_from_the_learned_potential_A": [[-5.77, -3.1, 7.81], [-7.69, -4.23, 7.21], [-7.69, -5.43, 9.26], [-5.77, -1.36, 9.35], [-5.76, -2.73, 11.28], [-7.69, -4.1, 11.24], [-7.69, -5.43, 13.18], [-5.76, -1.36, 13.18], [-5.76, -2.72, 15.1], [-7.69, -4.08, 15.1], [-7.69, -5.43, 17.02], [-5.76, -1.36, 17.02], [-5.76, -2.72, 18.94], [-7.69, -4.08, 18.94], [-7.67, -5.42, 20.83], [-5.75, -1.37, 20.9], [-5.74, -2.67, 22.88], [-7.66, -4.04, 22.78], [-7.72, -5.69, 24.39], [-5.78, -1.14, 24.92], [-5.77, 2.34, 7.81], [-7.69, 1.2, 7.21], [-7.69, 0.0, 9.26], [-9.61, -6.79, 9.35], [-5.76, 2.7, 11.28], [-7.69, 1.34, 11.24], [-7.69, 0.0, 13.18], [-5.76, 4.08, 13.18], [-5.76, 2.72, 15.1], [-7.69, 1.36, 15.1], [-7.69, 0.0, 17.02], [-5.76, 4.08, 17.02], [-5.76, 2.72, 18.94], [-7.69, 1.36, 18.94], [-7.68, -0.04, 20.83], [-9.58, -6.79, 20.85], [-5.77, 2.68, 22.73], [-7.68, 1.36, 22.71], [-7.79, 0.24, 24.73], [-5.82, 3.97, 24.67], [-1.93, -3.1, 7.81], [-3.85, -4.23, 7.21], [-3.84, -5.43, 9.26], [-1.92, -1.36, 9.35], [-1.92, -2.73, 11.28], [-3.84, -4.1, 11.24], [-3.84, -5.43, 13.18], [-1.92, -1.36, 13.18], [-1.92, -2.72, 15.1], [-3.84, -4.08, 15.1], [-3.84, -5.43, 17.02], [-1.92, -1.36, 17.02], [-1.92, -2.72, 18.94], [-3.84, -4.08, 18.94], [-3.87, -5.39, 20.9], [-1.93, -1.35, 20.83], [-1.92, -2.76, 22.68], [-3.87, -4.07, 22.92], [-3.88, -5.66, 24.73], [-1.83, -1.62, 24.7], [-5.77, -8.53, 7.81], [-3.85, 1.2, 7.21], [-3.84, 0.0, 9.26], [-5.77, -6.79, 9.35], [-5.76, -8.17, 11.28], [-3.84, 1.34, 11.24], [-3.84, 0.0, 13.18], [-5.76, -6.79, 13.18], [-5.76, -8.15, 15.1], [-3.84, 1.36, 15.1], [-3.84, 0.0, 17.02], [-5.76, -6.79, 17.02], [-5.76, -8.15, 18.94], [-3.84, 1.36, 18.94], [-3.84, -0.0, 20.86], [-5.77, -6.78, 20.83], [-5.83, -8.15, 22.71], [-3.85, 1.3, 22.85], [-3.55, -0.09, 24.77], [-5.8, -6.98, 24.71], [-9.61, -3.1, 7.81], [-3.85, -9.67, 7.21], [-3.84, -10.87, 9.26], [-9.61, -1.36, 9.35], [-9.61, -2.73, 11.28], [-3.84, -9.53, 11.24], [0.0, 0.0, 13.18], [-9.61, -1.36, 13.18], [-9.61, -2.72, 15.1], [-3.84, -9.51, 15.1], [0.0, 0.0, 17.02], [-9.61, -1.36, 17.02], [-9.61, -2.72, 18.94], [-3.84, -9.51, 18.94], [-7.67, 5.42, 20.81], [-9.63, -1.34, 20.84], [-9.57, -2.68, 22.75], [-3.86, -9.42, 22.69], [-7.69, 5.17, 24.16], [-9.51, -1.37, 24.66], [-2.36, -0.19, 35.84], [-7.16, 4.33, 35.99], [-7.16, 4.33, 33.07], [-2.36, -0.2, 33.04], [-2.37, -0.17, 30.16], [-5.23, -8.32, 30.17], [-7.12, 4.25, 27.24], [-2.52, -0.01, 27.27], [-4.28, -5.63, 35.84], [-9.08, -1.1, 35.99], [-9.08, -1.1, 33.07], [-4.28, -5.63, 33.04], [-4.24, -5.61, 30.15], [-3.28, -2.89, 30.1], [-9.19, -1.25, 27.35], [-4.23, -5.48, 27.28], [-6.2, -2.0, 35.84], [-3.32, -2.91, 35.99], [-3.32, -2.91, 33.07], [-6.2, -2.01, 33.04], [-6.18, -1.98, 30.18], [-5.26, 0.7, 30.21], [-3.14, -2.85, 27.22], [-6.13, -2.12, 27.05], [-8.12, 1.62, 35.84], [-5.24, 0.71, 35.99], [-5.24, 0.71, 33.07], [-8.12, 1.62, 33.04], [-8.12, 1.58, 30.14], [-7.21, 4.3, 30.14], [-5.26, 0.76, 27.42], [-8.07, 1.45, 27.07], [-8.12, -7.44, 35.84], [-5.24, -8.35, 35.99], [-5.24, -8.35, 33.07], [-8.12, -7.44, 33.04], [-8.13, -7.43, 30.23], [-7.14, -4.68, 30.16], [-5.3, -8.26, 27.29], [-8.11, -7.48, 27.48], [-10.05, -3.82, 35.84], [-7.16, -4.72, 35.99], [-7.16, -4.73, 33.07], [-10.04, -3.82, 33.04], [-10.1, -3.85, 30.15], [-9.07, -1.13, 30.19], [-7.26, -4.82, 27.37], [-10.13, -3.93, 27.26]], "relaxed_positions_A": [[-5.77, -3.1, 7.81], [-7.69, -4.23, 7.21], [-7.69, -5.43, 9.26], [-5.77, -1.36, 9.35], [-5.76, -2.73, 11.28], [-7.69, -4.1, 11.24], [-7.69, -5.43, 13.18], [-5.76, -1.36, 13.18], [-5.76, -2.72, 15.1], [-7.69, -4.08, 15.1], [-7.69, -5.43, 17.02], [-5.76, -1.36, 17.02], [-5.76, -2.72, 18.94], [-7.69, -4.08, 18.94], [-7.67, -5.41, 20.85], [-5.76, -1.38, 20.91], [-5.78, -2.69, 22.88], [-7.67, -4.08, 22.78], [-7.78, -5.45, 24.68], [-5.79, -1.14, 24.94], [-5.77, 2.34, 7.81], [-7.69, 1.2, 7.21], [-7.69, 0.0, 9.26], [-9.61, -6.79, 9.35], [-5.76, 2.7, 11.28], [-7.69, 1.34, 11.24], [-7.69, 0.0, 13.18], [-5.76, 4.08, 13.18], [-5.76, 2.72, 15.1], [-7.69, 1.36, 15.1], [-7.69, 0.0, 17.02], [-5.76, 4.08, 17.02], [-5.76, 2.72, 18.94], [-7.69, 1.36, 18.94], [-7.69, -0.04, 20.84], [-9.58, -6.79, 20.84], [-5.78, 2.71, 22.75], [-7.68, 1.36, 22.71], [-7.8, 0.23, 24.74], [-5.81, 3.99, 24.66], [-1.93, -3.1, 7.81], [-3.85, -4.23, 7.21], [-3.84, -5.43, 9.26], [-1.92, -1.36, 9.35], [-1.92, -2.73, 11.28], [-3.84, -4.1, 11.24], [-3.84, -5.43, 13.18], [-1.92, -1.36, 13.18], [-1.92, -2.72, 15.1], [-3.84, -4.08, 15.1], [-3.84, -5.43, 17.02], [-1.92, -1.36, 17.02], [-1.92, -2.72, 18.94], [-3.84, -4.08, 18.94], [-3.88, -5.4, 20.91], [-1.92, -1.36, 20.85], [-1.92, -2.77, 22.71], [-3.87, -4.07, 22.92], [-3.89, -5.69, 24.71], [-1.84, -1.63, 24.73], [-5.77, -8.53, 7.81], [-3.85, 1.2, 7.21], [-3.84, 0.0, 9.26], [-5.77, -6.79, 9.35], [-5.76, -8.17, 11.28], [-3.84, 1.34, 11.24], [-3.84, 0.0, 13.18], [-5.76, -6.79, 13.18], [-5.76, -8.15, 15.1], [-3.84, 1.36, 15.1], [-3.84, 0.0, 17.02], [-5.76, -6.79, 17.02], [-5.76, -8.15, 18.94], [-3.84, 1.36, 18.94], [-3.84, -0.01, 20.88], [-5.78, -6.79, 20.84], [-5.84, -8.13, 22.76], [-3.86, 1.32, 22.85], [-3.57, -0.11, 24.74], [-5.83, -6.96, 24.74], [-9.61, -3.1, 7.81], [-3.85, -9.67, 7.21], [-3.84, -10.87, 9.26], [-9.61, -1.36, 9.35], [-9.61, -2.73, 11.28], [-3.84, -9.53, 11.24], [0.0, 0.0, 13.18], [-9.61, -1.36, 13.18], [-9.61, -2.72, 15.1], [-3.84, -9.51, 15.1], [0.0, 0.0, 17.02], [-9.61, -1.36, 17.02], [-9.61, -2.72, 18.94], [-3.84, -9.51, 18.94], [-7.67, 5.42, 20.84], [-9.64, -1.35, 20.85], [-9.56, -2.71, 22.75], [-3.87, -9.43, 22.71], [-7.69, 5.2, 24.25], [-9.52, -1.37, 24.65], [-2.35, -0.2, 35.86], [-7.15, 4.33, 36.0], [-7.15, 4.33, 33.08], [-2.35, -0.2, 33.05], [-2.34, -0.19, 30.17], [-5.22, -8.32, 30.19], [-7.07, 4.24, 27.22], [-2.48, -0.03, 27.28], [-4.28, -5.63, 35.86], [-9.08, -1.11, 36.0], [-9.08, -1.11, 33.08], [-4.28, -5.64, 33.05], [-4.25, -5.63, 30.17], [-3.28, -2.89, 30.1], [-9.18, -1.26, 27.36], [-4.19, -5.49, 27.29], [-6.2, -2.01, 35.86], [-3.31, -2.92, 36.0], [-3.31, -2.92, 33.08], [-6.2, -2.01, 33.05], [-6.18, -2.0, 30.2], [-5.26, 0.69, 30.21], [-3.16, -2.85, 27.18], [-6.12, -2.11, 27.06], [-8.12, 1.61, 35.86], [-5.23, 0.7, 36.0], [-5.23, 0.7, 33.08], [-8.12, 1.61, 33.05], [-8.12, 1.58, 30.15], [-7.2, 4.28, 30.16], [-5.24, 0.75, 27.39], [-8.07, 1.44, 27.07], [-8.12, -7.45, 35.86], [-5.23, -8.35, 36.0], [-5.23, -8.35, 33.08], [-8.12, -7.45, 33.05], [-8.12, -7.45, 30.22], [-7.15, -4.69, 30.2], [-5.28, -8.28, 27.27], [-8.1, -7.51, 27.46], [-10.04, -3.82, 35.86], [-7.15, -4.73, 36.0], [-7.15, -4.73, 33.08], [-10.04, -3.82, 33.05], [-10.08, -3.86, 30.14], [-9.06, -1.14, 30.2], [-7.16, -4.84, 27.4], [-10.12, -3.94, 27.25]], "largest_force_eV_per_A": 0.061}, "notes_on_the_results": {"warnings": ["TbAs has few states at its Fermi level, which its faces, strain or doping can therefore move, and it's calculated without spin–orbit coupling. On this k-mesh its slab shows a gap of 0.10 eV, within which that level is unsure, and the standard errors allow half of it."]}, "run_times": ["structure search with the learned potential PET-MAD and D3 (148 atoms): 247 s on 16 vCPUs (AMD EPYC).", "r²SCAN+rVV10 potentials and edges of a bulk crystal in our DFT code (2 atoms): 3 s on 16 vCPUs (AMD EPYC).", "HSE06 band edges of a bulk crystal in our DFT code (2 atoms): 8 s on 16 vCPUs (Intel Xeon).", "r²SCAN+rVV10 relaxation of a slab in our DFT code, 3 runs (48 to 148 atoms): 23 to 491 s each on 16 vCPUs (AMD EPYC).", "r²SCAN+rVV10 single point of a slab in our DFT code, 2 runs (100 to 148 atoms): 141 to 395 s each on 60 vCPUs (AMD EPYC).", "r²SCAN+rVV10 single point of a slab in our DFT code (48 atoms): 50 s on 16 vCPUs (AMD EPYC)."]}